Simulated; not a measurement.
{"film": "amorphous In–Zn oxide (In:Zn = 1:2)", "defect": "one added O", "series": "Added O atoms in amorphous In–Zn oxide (In:Zn = 1:2), from site to site", "method": "Plane-wave PAW DFT in our DFT code, at the one k-point (¼, ¼, ¼) and at the film's own fixed lattice. r²SCAN found the structures, with the middle of a smooth cutoff at 330 eV in the searches and then at 540 eV. HSE06, DD-PBE0 and HISS are single points at those structures, at 510 eV. DD-PBE0 has 1/ε∞ = 0.249 of exact exchange, by the film's calculated ε∞, and HISS is a double range-separated hybrid. An even number of electrons was relaxed without spin, and then tested for a lower magnetic state in r²SCAN, but in the hybrids only at a peroxide's saddles with a narrow gap. \"HSE06, relaxed\" is no single point, but has each structure converged again in HSE06. At each charge DFT relaxed starting structures about the site. Where a first round of those gave a form of the wanted sort, with an even number of electrons, a learned potential proposed more. The lowest form of that sort was taken, which needn't be the lowest in the cell. Where hops were searched, it then settled, step by step, into any lower minimum that it reaches with its charge kept, either over less than 0.2 eV or, if that minimum is no hop away, by a way no higher than its lowest hop. The film wasn't annealed about it. At −2 the added O is an oxide ion like the rest, and is taken to be the one that is left over when all O are matched to the perfect film's sites by the least movement. At 0 two O are bonded, as a peroxide. The first starts lay within about 3.5 Å of the chosen O, and were followed wherever they relaxed to. The charge −1, which has one hole within 4.2 Å of the added O, was searched from their forms. A single hole counts as trapped if two atoms have at least 0.45 of its spin in r²SCAN, by Hirshfeld's moments. r²SCAN tends to spread a hole, and to distort the film too little about it. It may find none where a hybrid would, and the hybrids' single points may bind one too weakly. That, or a missed form, would make the correlation energy U too low. So a hole was also relaxed in HSE06 directly, with the metals pushed back from one O near the defect, and the spin set there. It began from r²SCAN's lowest minimum, or from the form with no hole, and r²SCAN's starts may include its result. In \"HSE06, relaxed\", levels and comparisons between sites take the lower of the two forms, unless that hole went over 4.2 Å away. Where it's over 0.1 eV the lower, those comparisons leave out the other methods' values that involve this charge, as a film's means always do. They leave out those values in every method where HSE06's hole didn't stay at the defect, and r²SCAN's lies over 0.2 eV above one that spread or went elsewhere. A hop moves the defect by over 1.5 Å, or changes which anions are bonded to each other. It keeps its charge all the way, and in r²SCAN has a barrier back of at least 0.15 eV. Ways on which the charge leaves for a band weren't aimed at, and don't count. An oxide ion often moves by pushing on the next, so any O within 3 Å of it may make that move. But where the spare's own place moves no more than 1.5 Å, it's called a rearrangement, and isn't ranked among the ion's hops. A peroxide's paths were searched without spin, so a lower one on which its two holes part would be missed. A hop's barrier is r²SCAN's highest saddle over the start, with no zero-point energy or correction for images. Where it has several, those within 0.1 eV of that one were tested too, and some lower ones, as where its prefactor is large. So was every saddle at which a peroxide's bond is over 1.6 Å long, or shared with a third O, as the hybrids raise those. Its rate adds the waiting time over any of them that lengthens the wait by a quarter or more in some method. An untested one may still be the slowest. A rate is along that one way, and counts no time in any minimum but the start. A hop's end may fall further. A single hop may be undone, so these aren't the activation energies of diffusion. Climbing-image nudged elastic bands (NEBs) ran towards the likeliest neighbouring minima. A saddle was sought at each hump, and any that converged was relaxed down both sides, until saddles, or NEBs with no hump, joined the two ends, or a few rounds had run. The lowest hops found are given, with each sort of end in turn. Rates are from harmonic transition-state theory with quantum modes and no thermal expansion, times Skodje and Truhlar's tunnelling factor for a parabolic barrier. A prefactor is one saddle's rate divided by exp(−barrier/kT), so it includes the zero-point energy, which the barrier leaves out. Every method's rate has r²SCAN's prefactor, in which any other mode within 15 cm⁻¹ of zero counts as 15. The modes are the whole cell's, at the lower cutoff. Structures and charges are r²SCAN's. A way that was still unjoined after a few rounds of NEBs was dropped, unless those put it under every joined hop, in which case more were run. In, Ga and Zn count as bonded to O, F or N within 2.65, 2.35 and 2.5 Å, and to Cl within 0.35 more. Two anions are bonded within 2.1 Å, or 2.3 with Cl. A metal's count of O leaves out an added O₂. Its bond to O is broken or made if it passes that length by 0.15 Å on both sides.", "film's_making": "The film is modelled by 7 cubic, periodic and stoichiometric cells of 156 atoms, with no surface and no hydrogen of their own. A learned potential cooled each from a melt, at 10 K/ps from 1,900 to 700 K, at no pressure. 1 more of this film's cells was dropped for beginning to crystallise. r²SCAN relaxed the cells to zero pressure, though a cube keeps a shear stress of about 1 GPa, and aged them: it put a vacancy (neutral, and +2) or a proton at each O, or a hydride beside each metal atom, relaxed, undid that and relaxed again, and kept any form that was over 0.04 eV lower with no O–O or metal–metal bond. A wider search can still find lower ones. A sputtered or ALD film isn't made so, and its structure may differ.", "known_errors": "At 14 sites of seven such defects in two compositions, r²SCAN's search was repeated with about twice the starts and paths. Two, of F and Cl in an O's place, found lower starts and hadn't ended. Of the others' 14 lowest barriers, eight stayed within 0.05 eV, and six fell, by 3 to 23%, so a lower hop is often missed. Converged again in cells four times as large, in r²SCAN at the lower cutoff, 13 barriers moved by 0.06 eV (root mean square; 4% of their mean), and one of them by about 20%. Another, which moves 26 atoms, didn't converge there. At the same structures, 94 r²SCAN barriers, none of them O₂'s, differed in VASP by 0.05 eV (root mean square; 4% of their mean), and the oxide ion's by 9%. Against the RPA at the same structures, 131 barriers of F, Cl, N₂ and the oxide ion differed by 8% in r²SCAN, 4% in HSE06, 5% in DD-PBE0 and 14% in HISS (root mean squares, over their mean of 1.3 eV). But 31 of a peroxide were on average 5% under the RPA's in r²SCAN, and 28% over it in HSE06, 33% in DD-PBE0 and 55% in HISS. These defects' prefactors weren't tested, and nor was the harmonic approximation.", "lab_check": "We know of no measured barrier or rate that is surely this defect's, so these values are unchecked.", "cell": {"atoms": "In24 Zn48 O84", "side_Å": 12.46, "film's_density_g/cm³": 6.17}, "site": "cell 1, site 98, an O that was chosen at random, apart from its cell's others, though its defect then led to a lower form of the cell", "charges": [{"charge": "−2", "start": {"it_is": "an oxide ion", "its_anions": [{"atom": "O", "its_metals_(and_how_many_O_each_has)": "Zn at 2.03 Å (4 O), In at 2.15 Å (4 O), In at 2.18 Å (6 O), In at 2.29 Å (6 O)", "Bader_charge_e": -1.31}]}, "other_charges'_lowest_forms,_with_electrons_at_the_conduction_edge": {"0": {"away_Å": 1.5, "over_this_start,_with_that_move_but_no_barrier_eV": {"r²SCAN": 1.13, "HSE06": 1.49, "DD-PBE0": 2.09, "HISS": 2.44, "HSE06, relaxed": 1.54}}, "−1": {"away_Å": 0.4, "over_this_start,_with_that_move_but_no_barrier_eV": {"r²SCAN": 1.11, "HSE06": 1.48, "DD-PBE0": 1.79, "HISS": 2.04, "HSE06, relaxed": 1.51}}}, "search": "22 relaxations at neighbouring places, 11 NEBs and 12 saddles, some of which may be the same", "hops": [{"hop": "the spare oxide ion moves on", "the_spare's_place_moves,_whichever_O_takes_it,_by_Å": 3.46, "saddles_on_the_way": 1, "film's_change": {"furthest_move": "O by 1.65 Å", "move_over_0.5_Å": "5 O, 2 In and 1 Zn", "bonds_broken": "3 In–O and 4 Zn–O", "bonds_made": "5 In–O and 3 Zn–O"}, "saddle": {"its_unstable_mode_moves_most": "O", "moving_O's_metals": "Zn at 1.99 Å (4 O), In at 2.09 Å (6 O), In at 2.14 Å (5 O)", "atoms_within_3.5_Å_of_the_moving_O_xyz": "O 0.00 0.00 0.00; Zn 0.66 -1.87 -0.19; In 0.43 1.97 -0.56; In 0.40 0.21 2.09; O 1.91 -1.22 1.31; O 0.83 2.21 1.60; O 0.25 -2.05 -2.11; O -1.67 2.30 -1.01; Zn -1.63 -2.04 -1.57; Zn 0.48 -0.37 -3.00; O 0.74 1.49 -2.57; O -0.94 -2.91 0.21; O -1.34 -0.68 2.73; O 2.64 1.61 -0.44; In 3.09 -0.42 -0.19", "imaginary_wavenumber_cm⁻¹": 24}, "end": {"it_is": "an oxide ion", "its_anions": [{"atom": "O", "its_metals_(and_how_many_O_each_has)": "Zn at 1.92 Å (4 O), Zn at 1.94 Å (4 O), Zn at 2.03 Å (5 O), In at 2.34 Å (6 O)", "Bader_charge_e": -1.27}]}, "end_over_the_start_eV": {"r²SCAN": 0.87, "HSE06": 0.99, "DD-PBE0": 0.99, "HISS": 1.23, "HSE06, relaxed": 1.01}, "barrier_eV": {"r²SCAN": 1.07, "HSE06": 1.22, "DD-PBE0": 1.22, "HISS": 1.47, "HSE06, relaxed": 1.2}, "barrier's_range_across_methods": {"eV": 0.39, "percent_of_their_mean": 32}, "zero-point_change_eV": -0.07, "rates": {"100 °C": {"prefactor_THz": 100.0, "log10_of_the_rate_per_second": {"r²SCAN": -0.5, "HSE06": -2.4, "DD-PBE0": -2.5, "HISS": -5.8, "HSE06, relaxed": -2.2}, "range_in_decades": 5.3}, "250 °C": {"prefactor_THz": 81.0, "log10_of_the_rate_per_second": {"r²SCAN": 3.6, "HSE06": 2.2, "DD-PBE0": 2.1, "HISS": -0.2, "HSE06, relaxed": 2.4}, "range_in_decades": 3.8}, "400 °C": {"prefactor_THz": 72.0, "log10_of_the_rate_per_second": {"r²SCAN": 5.8, "HSE06": 4.7, "DD-PBE0": 4.7, "HISS": 2.9, "HSE06, relaxed": 4.9}, "range_in_decades": 3.0}}}, {"hop": "the spare oxide ion moves on", "the_spare's_place_moves,_whichever_O_takes_it,_by_Å": 5.07, "saddles_on_the_way": 3, "film's_change": {"furthest_move": "O by 2.41 Å", "move_over_0.5_Å": "8 O, 1 In and 2 Zn", "bonds_broken": "2 In–O and 7 Zn–O", "bonds_made": "3 In–O and 6 Zn–O"}, "saddle": {"its_unstable_mode_moves_most": "O", "moving_O's_metals": "In at 2.05 Å (6 O), In at 2.09 Å (5 O)", "atoms_within_3.5_Å_of_the_moving_O_xyz": "O 0.00 0.00 0.00; In 1.75 0.46 -0.95; In -1.97 -0.36 -0.59; In 1.55 -1.00 1.95; O 2.25 0.79 1.22; Zn -0.69 2.77 -0.45; O -2.54 -0.15 1.38; Zn 0.85 1.85 2.13; O -1.72 0.51 -2.51; O 1.33 2.69 -0.86; O -0.15 -2.08 2.36; O -0.77 2.75 1.51; Zn -2.24 1.58 1.94; O 1.57 0.13 -3.01; O 2.37 -2.01 -1.43; O -2.04 -2.33 -1.51", "imaginary_wavenumber_cm⁻¹": 100}, "end": {"it_is": "an oxide ion", "its_anions": [{"atom": "O", "its_metals_(and_how_many_O_each_has)": "Zn at 1.85 Å (3 O), Zn at 2.03 Å (5 O), Zn at 2.12 Å (5 O), Zn at 2.21 Å (5 O)", "Bader_charge_e": -1.26}]}, "end_over_the_start_eV": {"r²SCAN": 0.54, "HSE06": 0.68, "DD-PBE0": 0.68, "HISS": 0.91, "HSE06, relaxed": 0.69}, "barrier_eV": {"r²SCAN": 1.11, "HSE06": 1.26, "DD-PBE0": 1.26, "HISS": 1.49, "HSE06, relaxed": 1.27}, "barrier's_range_across_methods": {"eV": 0.38, "percent_of_their_mean": 30}, "zero-point_change_eV": -0.09, "other_saddles_that_slow_it": [{"over_r²SCAN's_highest_eV": {"r²SCAN": -0.15, "HSE06": -0.21, "DD-PBE0": -0.21, "HISS": -0.31}, "imaginary_wavenumber_cm⁻¹": 94, "zero-point_change_eV": -0.05, "prefactor_THz": {"100 °C": 200.0, "250 °C": 180.0, "400 °C": 170.0}}], "rates": {"100 °C": {"prefactor_THz": 820.0, "log10_of_the_rate_per_second": {"r²SCAN": -0.2, "HSE06": -2.1, "DD-PBE0": -2.1, "HISS": -5.2, "HSE06, relaxed": -2.2}, "range_in_decades": 5.1}, "250 °C": {"prefactor_THz": 610.0, "log10_of_the_rate_per_second": {"r²SCAN": 4.0, "HSE06": 2.6, "DD-PBE0": 2.6, "HISS": 0.4, "HSE06, relaxed": 2.6}, "range_in_decades": 3.6}, "400 °C": {"prefactor_THz": 540.0, "log10_of_the_rate_per_second": {"r²SCAN": 6.3, "HSE06": 5.3, "DD-PBE0": 5.3, "HISS": 3.6, "HSE06, relaxed": 5.2}, "range_in_decades": 2.7}}, "notes": ["Its rates count the other saddle given too, while the barrier and the prefactor beside them are those of r²SCAN's highest alone. A height over it is from single points at both saddles, as the search left them, with spin tested only at a narrow gap. Relaxed HSE06 takes HSE06's."]}], "barriers_of_the_other_hops_that_were_found,_in_r²SCAN_at_the_lower_cutoff_eV": [2.33, 2.6]}, {"charge": "0", "start": {"it_is": "a peroxide ion", "bonds": ["O–O at 1.500 Å"], "its_anions": [{"atom": "O", "its_metals_(and_how_many_O_each_has)": "Zn at 2.00 Å (4 O), Zn at 2.07 Å (4 O), In at 2.24 Å (5 O)", "Bader_charge_e": -0.76}, {"atom": "O", "its_metals_(and_how_many_O_each_has)": "In at 2.19 Å (6 O), In at 2.51 Å (5 O)", "Bader_charge_e": -0.68}]}, "other_charges'_lowest_forms,_with_electrons_at_the_conduction_edge": {"−1": {"away_Å": 1.1, "over_this_start,_with_that_move_but_no_barrier_eV": {"r²SCAN": -0.02, "HSE06": -0.01, "DD-PBE0": -0.31, "HISS": -0.4, "HSE06, relaxed": -0.03}}, "−2": {"away_Å": 1.5, "over_this_start,_with_that_move_but_no_barrier_eV": {"r²SCAN": -1.13, "HSE06": -1.49, "DD-PBE0": -2.09, "HISS": -2.44, "HSE06, relaxed": -1.54}}}, "search": "36 relaxations at neighbouring places, 13 NEBs and 18 saddles, some of which may be the same", "hops": [{"hop": "the O–O bond passes to another pair of O", "saddles_on_the_way": 1, "film's_change": {"furthest_move": "O by 2.79 Å", "move_over_0.5_Å": "2 O", "bonds_broken": "1 In–O and 1 Zn–O", "bonds_made": "2 In–O and 2 Zn–O"}, "saddle": {"its_unstable_mode_moves_most": "O", "bonds": ["O–O at 1.912 Å"], "its_anions": [{"atom": "O", "its_metals_(and_how_many_O_each_has)": "Zn at 2.03 Å (5 O), Zn at 2.11 Å (5 O), Zn at 2.29 Å (5 O)", "Bader_charge_e": -0.71}, {"atom": "O", "its_metals_(and_how_many_O_each_has)": "Zn at 2.06 Å (5 O), Zn at 2.11 Å (5 O), In at 2.19 Å (5 O), In at 2.53 Å (6 O)", "Bader_charge_e": -1.0}], "moving_O's_metals": "Zn at 2.03 Å (5 O), Zn at 2.11 Å (5 O), Zn at 2.29 Å (5 O)", "atoms_within_3.5_Å_of_the_moving_O_xyz": "O 0.00 0.00 0.00; O -0.27 1.54 1.11; Zn -0.55 1.72 -0.92; Zn -0.13 -0.33 2.08; O 0.68 -1.63 -1.17; Zn 2.19 -0.64 -0.22; Zn -2.67 0.05 0.35; O 1.82 -0.97 1.77; Zn 0.81 -0.39 -2.74; O 0.63 1.59 -2.43; O -1.98 -0.85 2.06; O -2.44 1.38 -1.11; O 2.74 1.30 -0.11; In 1.79 1.71 1.80; In -1.36 -2.42 -1.67; O -1.19 -0.89 -3.11", "imaginary_wavenumber_cm⁻¹": 294}, "end": {"it_is": "a peroxide ion", "bonds": ["O–O at 1.489 Å"], "its_anions": [{"atom": "O", "its_metals_(and_how_many_O_each_has)": "Zn at 1.99 Å (5 O), Zn at 2.00 Å (5 O), In at 2.46 Å (6 O)", "Bader_charge_e": -0.75}, {"atom": "O", "its_metals_(and_how_many_O_each_has)": "In at 2.20 Å (6 O), Zn at 2.22 Å (5 O)", "Bader_charge_e": -0.7}]}, "end_over_the_start_eV": {"r²SCAN": 0.07, "HSE06": 0.07, "DD-PBE0": 0.07, "HISS": 0.08, "HSE06, relaxed": 0.07}, "barrier_eV": {"r²SCAN": 1.36, "HSE06": 1.75, "DD-PBE0": 1.77, "HISS": 2.11, "HSE06, relaxed": 1.75}, "barrier's_range_across_methods": {"eV": 0.75, "percent_of_their_mean": 43}, "zero-point_change_eV": -0.06, "rates": {"100 °C": {"prefactor_THz": 41.0, "log10_of_the_rate_per_second": {"r²SCAN": -4.7, "HSE06": -10.0, "DD-PBE0": -10.3, "HISS": -14.8, "HSE06, relaxed": -10.0}, "range_in_decades": 10.1}, "250 °C": {"prefactor_THz": 31.0, "log10_of_the_rate_per_second": {"r²SCAN": 0.4, "HSE06": -3.4, "DD-PBE0": -3.5, "HISS": -6.8, "HSE06, relaxed": -3.4}, "range_in_decades": 7.2}, "400 °C": {"prefactor_THz": 28.0, "log10_of_the_rate_per_second": {"r²SCAN": 3.3, "HSE06": 0.3, "DD-PBE0": 0.2, "HISS": -2.3, "HSE06, relaxed": 0.3}, "range_in_decades": 5.6}}}], "barriers_of_the_other_hops_that_were_found,_in_r²SCAN_at_the_lower_cutoff_eV": [1.67, 1.68, 1.74, 1.96, 2.06, 2.27], "notes": ["In r²SCAN, HSE06, DD-PBE0, HISS and relaxed HSE06, another charge's lowest form lies under the top of every hop that was found, so it may sooner change its charge in a film that has free electrons. Doing so in place may take more."]}], "note_on_the_runs": "A run of rough relaxations has up to four, with the time of all and the steps of the longest.", "run_times": ["rough r²SCAN relaxations of a search, in our DFT code, 15 runs (157 atoms): 263 to 1,132 s each on 4 vCPUs (AMD EPYC, AMD EPYC 9755, Intel Xeon).", "rough r²SCAN bands, with their saddles and descents, in our DFT code, 24 runs (157 atoms): 206 to 4,838 s each on 4 vCPUs (AMD EPYC, AMD EPYC 9755, Intel Xeon).", "r²SCAN saddle search and single point, in our DFT code, 3 runs (157 atoms): 247 to 352 s each on 8 vCPUs (AMD EPYC).", "single points in HSE06, DD-PBE0, HISS, with the search for lower states, in our DFT code, 6 runs (157 atoms): 34 to 57 s each on one H100.", "HSE06 saddle search and single point, in our DFT code, 3 runs (157 atoms): 25 to 43 s each on one H100.", "r²SCAN relaxation and single point, in our DFT code, 3 runs (157 atoms): 167 to 244 s each on 8 vCPUs (AMD EPYC, AMD EPYC 9755).", "HSE06 relaxation and single point, in our DFT code, 3 runs (157 atoms): 20 to 24 s each on one H100.", "the whole cell's rough r²SCAN force constants, by finite differences, in our DFT code, 6 runs (157 atoms): 143 to 191 s each on one H100.", "single points in r²SCAN, HSE06, DD-PBE0, HISS, with the search for lower states, in our DFT code, 2 runs (157 atoms): 36 to 50 s each on one H100."]}